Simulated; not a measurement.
{"series": "added HCl, on AlN(0001), with NH₂ on three in four of the top Al atoms and NH₃ on the rest", "what_changes": "the coverage", "about": "These values are gathered from the members' own records, and the series may have further members that aren't given here. A pair of members is compared in the methods that have both. The methods disagree on it if two put it in opposite orders, each by more than any stated margin, and it's otherwise too close to tell if one is within that margin. Signs are counted likewise. A percentage is null where the mean size is within the margin. Agreement between methods doesn't show that they're right.", "quantities": [{"quantity": "the mean energy of HCl(g) → HCl(surface, split or whole), in eV", "methods_and_checks": ["r²SCAN+rVV10, on the lowest structures that a search on learned potentials and DFT's relaxations found. A mean or a change counts from the starting surface. RPBE, rev-vdW-DF2 and HSE06 are single points on the r²SCAN+rVV10 structures and lattice, and of those only rev-vdW-DF2 has dispersion. The cell keeps the untreated lattice, so a modified layer can be strained. Energies have no zero-point, thermal or spin–orbit terms, and none is a barrier. These values haven't been checked against measurements."], "members": [{"member": "1.0 per nm², or 1/12 for each (1×1) cell of the unreconstructed face", "note": "Back bonds broken in the cell: 3. Added atoms that lie beneath a neighbour, other than H on N, O or a halogen: 0. Atoms other than H, N, O, S and halogens that lie over 1.2 Å from the starting places that they best match: 1 Al (up to 4.5 Å; 1 lifted by over 1.5 Å, and at most 2.6). Still whole: 0 of the 1 HCl. New bonds to the starting surface's terminal groups aren't counted, though those can take part. The starting surface had 1 NH₃ more.", "r²SCAN+rVV10": -1.46, "RPBE": -1.26, "rev-vdW-DF2": -1.36, "HSE06": -1.36}, {"member": "2.0 per nm², or 1/6 for each (1×1) cell of the unreconstructed face", "note": "Back bonds broken in the cell: 3. Added atoms that lie beneath a neighbour, other than H on N, O or a halogen: 0. Atoms other than H, N, O, S and halogens that lie over 1.2 Å from the starting places that they best match: 1 Al (up to 4.6 Å; 1 lifted by over 1.5 Å, and at most 2.7). Still whole: 0 of the 2 HCl. New bonds to the starting surface's terminal groups aren't counted, though those can take part. Formed, and still on the surface: 1 NH₃ (1 bonded to an atom of the surface).", "r²SCAN+rVV10": -1.57, "RPBE": -1.2, "rev-vdW-DF2": -1.47, "HSE06": -1.39}, {"member": "4.0 per nm², or 1/3 for each (1×1) cell of the unreconstructed face", "note": "Back bonds broken in the cell: 3. Added atoms that lie beneath a neighbour, other than H on N, O or a halogen: 0. Atoms other than H, N, O, S and halogens that lie over 1.2 Å from the starting places that they best match: 1 Al (up to 4.6 Å; 1 lifted by over 1.5 Å, and at most 2.8). Still whole: 0 of the 4 HCl. New bonds to the starting surface's terminal groups aren't counted, though those can take part. Formed, and still on the surface: 2 NH₃ (1 bonded to an atom of the surface).", "r²SCAN+rVV10": -1.56, "RPBE": -1.1, "rev-vdW-DF2": -1.45, "HSE06": -1.35}, {"member": "6.0 per nm², or 1/2 for each (1×1) cell of the unreconstructed face", "note": "Back bonds broken in the cell: 9. Added atoms that lie beneath a neighbour, other than H on N, O or a halogen: 0. Atoms other than H, N, O, S and halogens that lie over 1.2 Å from the starting places that they best match: 3 Al (up to 4.5 Å; 3 lifted by over 1.5 Å, and at most 2.7). Still whole: 0 of the 6 HCl. New bonds to the starting surface's terminal groups aren't counted, though those can take part.", "r²SCAN+rVV10": -1.58, "RPBE": -1.08, "rev-vdW-DF2": -1.46, "HSE06": -1.34}, {"member": "8.0 per nm², or 2/3 for each (1×1) cell of the unreconstructed face", "note": "Back bonds broken in the cell: 9. Added atoms that lie beneath a neighbour, other than H on N, O or a halogen: 1. Atoms other than H, N, O, S and halogens that lie over 1.2 Å from the starting places that they best match: 3 Al (up to 4.5 Å; 3 lifted by over 1.5 Å, and at most 3.3). Still whole: 0 of the 8 HCl. New bonds to the starting surface's terminal groups aren't counted, though those can take part. Formed, and still on the surface: 1 NH₄⁺.", "r²SCAN+rVV10": -1.48, "RPBE": -0.99, "rev-vdW-DF2": -1.37, "HSE06": -1.26}], "agreement": {"margin": 0.03, "all methods": {"on_each_member's_sign": {"agree": 5, "disagree": 0}, "on_each_pair's_order": {"agree": 3, "disagree": 3, "too_close_to_tell": 4}}, "RPBE against r²SCAN+rVV10": {"on_each_member's_sign": {"agree": 5, "disagree": 0}, "on_each_pair's_order": {"agree": 3, "disagree": 3, "too_close_to_tell": 4}, "mean_difference": 0.404, "mean_absolute_difference_as_percent_of_the_mean_size": 26.4, "mean_absolute_difference_in_changes_between_members_as_percent_of_their_mean_size": 218.2}, "rev-vdW-DF2 against r²SCAN+rVV10": {"on_each_member's_sign": {"agree": 5, "disagree": 0}, "on_each_pair's_order": {"agree": 6, "disagree": 0, "too_close_to_tell": 4}, "mean_difference": 0.108, "mean_absolute_difference_as_percent_of_the_mean_size": 7.1, "mean_absolute_difference_in_changes_between_members_as_percent_of_their_mean_size": 15.2}, "HSE06 against r²SCAN+rVV10": {"on_each_member's_sign": {"agree": 5, "disagree": 0}, "on_each_pair's_order": {"agree": 3, "disagree": 0, "too_close_to_tell": 7}, "mean_difference": 0.19, "mean_absolute_difference_as_percent_of_the_mean_size": 12.4, "mean_absolute_difference_in_changes_between_members_as_percent_of_their_mean_size": 97.0}}}, {"quantity": "the rise of the vacuum level over the slab's inside, in eV", "methods_and_checks": ["r²SCAN+rVV10, on the lowest structures that a search on learned potentials and DFT's relaxations found. A mean or a change counts from the starting surface. RPBE, rev-vdW-DF2 and HSE06 are single points on the r²SCAN+rVV10 structures and lattice, and of those only rev-vdW-DF2 has dispersion. The cell keeps the untreated lattice, so a modified layer can be strained. Energies have no zero-point, thermal or spin–orbit terms, and none is a barrier. These values haven't been checked against measurements. A rebuilt layer's shift of levels depends on the structure that its search ended in, which all the methods share. In 76 such layers a second search moved it by a mean 22% (0.24 eV) in r²SCAN+rVV10, and by up to 2 eV, with a change of sign. It moved 78 plain overlayers' shifts by a mean 4%, and seven of those by 0.05 to 0.5 eV."], "members": [{"member": "1.0 per nm², or 1/12 for each (1×1) cell of the unreconstructed face", "r²SCAN+rVV10": 0.72, "RPBE": 0.73, "rev-vdW-DF2": 0.69, "HSE06": 0.75}, {"member": "2.0 per nm², or 1/6 for each (1×1) cell of the unreconstructed face", "r²SCAN+rVV10": 0.71, "RPBE": 0.72, "rev-vdW-DF2": 0.69, "HSE06": 0.74}, {"member": "4.0 per nm², or 1/3 for each (1×1) cell of the unreconstructed face", "r²SCAN+rVV10": 1.78, "RPBE": 1.78, "rev-vdW-DF2": 1.71, "HSE06": 1.84}, {"member": "6.0 per nm², or 1/2 for each (1×1) cell of the unreconstructed face", "r²SCAN+rVV10": 1.63, "RPBE": 1.65, "rev-vdW-DF2": 1.58, "HSE06": 1.7}, {"member": "8.0 per nm², or 2/3 for each (1×1) cell of the unreconstructed face", "r²SCAN+rVV10": 0.66, "RPBE": 0.69, "rev-vdW-DF2": 0.63, "HSE06": 0.71}], "agreement": {"margin": 0.03, "all methods": {"on_each_member's_sign": {"agree": 5, "disagree": 0}, "on_each_pair's_order": {"agree": 8, "disagree": 0, "too_close_to_tell": 2}}, "RPBE against r²SCAN+rVV10": {"on_each_member's_sign": {"agree": 5, "disagree": 0}, "on_each_pair's_order": {"agree": 8, "disagree": 0, "too_close_to_tell": 2}, "mean_difference": 0.014, "mean_absolute_difference_as_percent_of_the_mean_size": 1.3, "mean_absolute_difference_in_changes_between_members_as_percent_of_their_mean_size": 2.2}, "rev-vdW-DF2 against r²SCAN+rVV10": {"on_each_member's_sign": {"agree": 5, "disagree": 0}, "on_each_pair's_order": {"agree": 9, "disagree": 0, "too_close_to_tell": 1}, "mean_difference": -0.04, "mean_absolute_difference_as_percent_of_the_mean_size": 3.6, "mean_absolute_difference_in_changes_between_members_as_percent_of_their_mean_size": 3.8}, "HSE06 against r²SCAN+rVV10": {"on_each_member's_sign": {"agree": 5, "disagree": 0}, "on_each_pair's_order": {"agree": 8, "disagree": 0, "too_close_to_tell": 2}, "mean_difference": 0.048, "mean_absolute_difference_as_percent_of_the_mean_size": 4.4, "mean_absolute_difference_in_changes_between_members_as_percent_of_their_mean_size": 3.5}}}, {"quantity": "the energy to take off NH₃(g), in eV", "methods_and_checks": ["r²SCAN+rVV10. Each value is one local removal from the lowest structure that a search found, with ligands from within 5 Å. What stays behind was only relaxed, so a value is an upper bound, and can jump by several eV between members with the atom that was within reach and how well its hole heals. All the methods share those structures, so their agreement doesn't make such a jump a trend in etching. None has been checked against a measurement. RPBE, rev-vdW-DF2 and HSE06 are single points on the r²SCAN+rVV10 structures and lattice, and of those only rev-vdW-DF2 has dispersion. The cell keeps the untreated lattice, so a modified layer can be strained. Energies have no zero-point, thermal or spin–orbit terms, and none is a barrier."], "members": [{"member": "1.0 per nm², or 1/12 for each (1×1) cell of the unreconstructed face", "note": "Bonds cut: 1 Al–N and 1 N–H. It had 2 of its 3 ligands, and took 1 from other atoms. With the rest in its lowest known form it would be 0.32 eV in r²SCAN+rVV10.", "r²SCAN+rVV10": 2.02, "RPBE": 1.0, "rev-vdW-DF2": 1.79, "HSE06": 1.59}, {"member": "2.0 per nm², or 1/6 for each (1×1) cell of the unreconstructed face", "note": "Bonds cut: 1 Al–N. It had 3 of its 3 ligands already.", "r²SCAN+rVV10": 0.75, "RPBE": 0.31, "rev-vdW-DF2": 0.69, "HSE06": 0.54}, {"member": "4.0 per nm², or 1/3 for each (1×1) cell of the unreconstructed face", "note": "Bonds cut: 1 Al–N and 1 N–H. It had 2 of its 3 ligands, and took 1 from other atoms.", "r²SCAN+rVV10": 0.86, "RPBE": 0.24, "rev-vdW-DF2": 0.79, "HSE06": 0.59}, {"member": "6.0 per nm², or 1/2 for each (1×1) cell of the unreconstructed face", "note": "Bonds cut: 2 Al–N and 1 N–H. It had 2 of its 3 ligands, and took 1 from other atoms. With the rest in its lowest known form it would be 1.49 eV in r²SCAN+rVV10.", "r²SCAN+rVV10": 1.79, "RPBE": 0.63, "rev-vdW-DF2": 1.64, "HSE06": 1.27}, {"member": "8.0 per nm², or 2/3 for each (1×1) cell of the unreconstructed face", "note": "Bonds cut: 1 Al–N. It had 3 of its 3 ligands already.", "r²SCAN+rVV10": 0.9, "RPBE": 0.21, "rev-vdW-DF2": 0.86, "HSE06": 0.57}], "agreement": {"margin": 0.03, "all methods": {"on_each_member's_sign": {"agree": 5, "disagree": 0}, "on_each_pair's_order": {"agree": 7, "disagree": 2, "too_close_to_tell": 1}}, "RPBE against r²SCAN+rVV10": {"on_each_member's_sign": {"agree": 5, "disagree": 0}, "on_each_pair's_order": {"agree": 7, "disagree": 2, "too_close_to_tell": 1}, "mean_difference": -0.786, "mean_absolute_difference_as_percent_of_the_mean_size": 62.2, "mean_absolute_difference_in_changes_between_members_as_percent_of_their_mean_size": 53.0}, "rev-vdW-DF2 against r²SCAN+rVV10": {"on_each_member's_sign": {"agree": 5, "disagree": 0}, "on_each_pair's_order": {"agree": 10, "disagree": 0}, "mean_difference": -0.11, "mean_absolute_difference_as_percent_of_the_mean_size": 8.7, "mean_absolute_difference_in_changes_between_members_as_percent_of_their_mean_size": 13.5}, "HSE06 against r²SCAN+rVV10": {"on_each_member's_sign": {"agree": 5, "disagree": 0}, "on_each_pair's_order": {"agree": 8, "disagree": 0, "too_close_to_tell": 2}, "mean_difference": -0.352, "mean_absolute_difference_as_percent_of_the_mean_size": 27.8, "mean_absolute_difference_in_changes_between_members_as_percent_of_their_mean_size": 22.5}}}, {"quantity": "the energy to take off AlCl₃(g), in eV", "methods_and_checks": ["r²SCAN+rVV10. Each value is one local removal from the lowest structure that a search found, with ligands from within 5 Å. What stays behind was only relaxed, so a value is an upper bound, and can jump by several eV between members with the atom that was within reach and how well its hole heals. All the methods share those structures, so their agreement doesn't make such a jump a trend in etching. None has been checked against a measurement. RPBE, rev-vdW-DF2 and HSE06 are single points on the r²SCAN+rVV10 structures and lattice, and of those only rev-vdW-DF2 has dispersion. The cell keeps the untreated lattice, so a modified layer can be strained. Energies have no zero-point, thermal or spin–orbit terms, and none is a barrier."], "members": [{"member": "4.0 per nm², or 1/3 for each (1×1) cell of the unreconstructed face", "note": "Bonds cut: 4 Al–N. It had 1 of its 3 ligands, and took 2 from other atoms.", "r²SCAN+rVV10": 4.4, "RPBE": 2.38, "rev-vdW-DF2": 4.05, "HSE06": 3.53}, {"member": "6.0 per nm², or 1/2 for each (1×1) cell of the unreconstructed face", "note": "Bonds cut: 4 Al–N. It had none of its 3 ligands, and took 3 from other atoms.", "r²SCAN+rVV10": 3.91, "RPBE": 1.17, "rev-vdW-DF2": 3.52, "HSE06": 2.66}, {"member": "8.0 per nm², or 2/3 for each (1×1) cell of the unreconstructed face", "note": "Bonds cut: 3 Al–N. It had 2 of its 3 ligands, and took 1 from other atoms.", "r²SCAN+rVV10": 3.77, "RPBE": 1.55, "rev-vdW-DF2": 3.42, "HSE06": 2.68}], "agreement": {"margin": 0.03, "all methods": {"on_each_member's_sign": {"agree": 3, "disagree": 0}, "on_each_pair's_order": {"agree": 2, "disagree": 1}}, "RPBE against r²SCAN+rVV10": {"on_each_member's_sign": {"agree": 3, "disagree": 0}, "on_each_pair's_order": {"agree": 2, "disagree": 1}, "mean_difference": -2.33, "mean_absolute_difference_as_percent_of_the_mean_size": 57.8, "mean_absolute_difference_in_changes_between_members_as_percent_of_their_mean_size": 114.3}, "rev-vdW-DF2 against r²SCAN+rVV10": {"on_each_member's_sign": {"agree": 3, "disagree": 0}, "on_each_pair's_order": {"agree": 3, "disagree": 0}, "mean_difference": -0.363, "mean_absolute_difference_as_percent_of_the_mean_size": 9.0, "mean_absolute_difference_in_changes_between_members_as_percent_of_their_mean_size": 6.3}, "HSE06 against r²SCAN+rVV10": {"on_each_member's_sign": {"agree": 3, "disagree": 0}, "on_each_pair's_order": {"agree": 2, "disagree": 0, "too_close_to_tell": 1}, "mean_difference": -1.07, "mean_absolute_difference_as_percent_of_the_mean_size": 26.6, "mean_absolute_difference_in_changes_between_members_as_percent_of_their_mean_size": 60.3}}}]}